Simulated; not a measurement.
{"series": "Mo at the grain boundaries of W (bcc)", "what_changes": "the boundary", "about": "These values are gathered from the members' own records, and the series may have further members that aren't given here. A pair of members is compared in the methods that have both. The methods disagree on it if two put it in opposite orders, each by more than any stated margin, and it's otherwise too close to tell if one is within that margin. Signs are counted likewise. A percentage is null where the mean size is within the margin. Agreement between methods doesn't show that they're right.", "quantities": [{"quantity": "segregation energy, in eV: the guest's lowest form at the boundary less its lowest in the bulk, so negative where it's bound", "methods_and_checks": ["r²SCAN relaxations, from a learned potential's search, with the other methods as single points on those structures, scaled to their own lattices. They're at 0 K, with one guest in a small periodic cell. In our tests on 14 cases in metals, twice the area moved the lowest segregation energy by 0.04 eV on average (6% of the mean size, and at most 0.20 eV), and the change in the work of separation by 0.05 eV on average (5% of the mean size, and at most 0.39 eV). Harder searches on other potentials found a form over 0.05 eV lower, in the bulk or at the boundary, in none of 40 random cases, and on the faces in 1 of 40. This sort missed its lab check, of segregation energies in metals. Differences between guests' enthalpies in one metal were off by 0.43 eV, or 139% of their measured size. The median of three of our higher-energy boundaries stood for a polycrystal. Ours is the lowest site's energy at 0 K, while a measurement is made hot, and averages over many sites."], "members": [{"member": "Σ3 (112)[1-10] symmetric tilt boundary", "r²SCAN": -0.05, "PBEsol": -0.04, "RPBE": -0.04}, {"member": "Σ5 (310)[001] symmetric tilt boundary", "r²SCAN": -0.11, "PBEsol": -0.1, "RPBE": -0.1}, {"member": "Σ3 (111)[1-10] symmetric tilt boundary", "r²SCAN": -0.13, "PBEsol": -0.11, "RPBE": -0.11}, {"member": "Σ9 (114)[1-10] symmetric tilt boundary", "r²SCAN": -0.2, "PBEsol": -0.16, "RPBE": -0.18}, {"member": "Σ5 (210)[001] symmetric tilt boundary", "r²SCAN": -0.23, "PBEsol": -0.21, "RPBE": -0.2}], "agreement": {"margin": 0.05, "all methods": {"on_each_member's_sign": {"agree": 4, "disagree": 0, "too_close_to_tell": 1}, "on_each_pair's_order": {"agree": 7, "disagree": 0, "too_close_to_tell": 3}}, "PBEsol against r²SCAN": {"on_each_member's_sign": {"agree": 4, "disagree": 0, "too_close_to_tell": 1}, "on_each_pair's_order": {"agree": 7, "disagree": 0, "too_close_to_tell": 3}, "mean_difference": 0.02, "mean_absolute_difference_as_percent_of_the_mean_size": 13.9, "mean_absolute_difference_in_changes_between_members_as_percent_of_their_mean_size": 15.6}, "RPBE against r²SCAN": {"on_each_member's_sign": {"agree": 4, "disagree": 0, "too_close_to_tell": 1}, "on_each_pair's_order": {"agree": 8, "disagree": 0, "too_close_to_tell": 2}, "mean_difference": 0.018, "mean_absolute_difference_as_percent_of_the_mean_size": 12.5, "mean_absolute_difference_in_changes_between_members_as_percent_of_their_mean_size": 11.1}}}, {"quantity": "change in the ideal work of separation, in eV for each guest, when the boundary is parted into two free faces, with the guest in its lowest form on or just under either face", "methods_and_checks": ["r²SCAN relaxations, from a learned potential's search, with the other methods as single points on those structures, scaled to their own lattices. They're at 0 K, with one guest in a small periodic cell. In our tests on 14 cases in metals, twice the area moved the lowest segregation energy by 0.04 eV on average (6% of the mean size, and at most 0.20 eV), and the change in the work of separation by 0.05 eV on average (5% of the mean size, and at most 0.39 eV). Harder searches on other potentials found a form over 0.05 eV lower, in the bulk or at the boundary, in none of 40 random cases, and on the faces in 1 of 40. This sort passed its lab check, of the sign of a guest's effect on cohesion in metals. Most of those measurements are loose, and the size of the change is unchecked."], "members": [{"member": "Σ3 (112)[1-10] symmetric tilt boundary", "r²SCAN": -0.3, "PBEsol": -0.26, "RPBE": -0.28}, {"member": "Σ5 (310)[001] symmetric tilt boundary", "r²SCAN": -0.33, "PBEsol": -0.29, "RPBE": -0.31}, {"member": "Σ3 (111)[1-10] symmetric tilt boundary", "r²SCAN": -0.31, "PBEsol": -0.27, "RPBE": -0.29}, {"member": "Σ9 (114)[1-10] symmetric tilt boundary", "r²SCAN": -0.33, "PBEsol": -0.3, "RPBE": -0.3}, {"member": "Σ5 (210)[001] symmetric tilt boundary", "r²SCAN": -0.33, "PBEsol": -0.27, "RPBE": -0.34}], "agreement": {"margin": 0.05, "all methods": {"on_each_member's_sign": {"agree": 5, "disagree": 0}, "on_each_pair's_order": {"agree": 0, "disagree": 0, "too_close_to_tell": 10}}, "PBEsol against r²SCAN": {"on_each_member's_sign": {"agree": 5, "disagree": 0}, "on_each_pair's_order": {"agree": 0, "disagree": 0, "too_close_to_tell": 10}, "mean_difference": 0.042, "mean_absolute_difference_as_percent_of_the_mean_size": 13.1, "mean_absolute_difference_in_changes_between_members_as_percent_of_their_mean_size": null}, "RPBE against r²SCAN": {"on_each_member's_sign": {"agree": 5, "disagree": 0}, "on_each_pair's_order": {"agree": 0, "disagree": 0, "too_close_to_tell": 10}, "mean_difference": 0.016, "mean_absolute_difference_as_percent_of_the_mean_size": 6.3, "mean_absolute_difference_in_changes_between_members_as_percent_of_their_mean_size": null}}}]}